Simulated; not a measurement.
{"formula": "Sc3NiAl5", "space_group": "P-62m", "property": "Bader charges", "method": {"name": "r²SCAN, with Bader's analysis of the density", "program": "our DFT code", "known_error": "In our tests on over 100 crystals, our DFT code's and VASP's mean charges of an element differed by 0.01 e in the median, and by about 0.3 e at most, in perchlorates, where our DFT code's match a calculation with all the electrons."}, "notes": ["Sites are numbered by element in the order of the structure's list, and are given only where an element's atoms differ by 0.05 e or more.", "A Bader charge is not an oxidation state: in a salt it's usually smaller, and in an alloy it also counts how the atoms share the space.", "Our own script averages the atoms' charges, and gives any maximum of the density on a bond between two like atoms of a non-metal or metalloid to those atoms.", "Electrons between the atoms, as in an electride, count as an atom's unless the density has a maximum there."], "structure": {"cell": {"a": 6.696, "c": 4.069}, "sites": [["Sc", "3f", 0.4065, 0, 0], ["Ni", "1a", 0, 0, 0], ["Al", "2d", "1/3", "2/3", 0.5], ["Al", "3g", 0.768, 0, 0.5]], "relaxed_in": "r²SCAN", "starting_structure": "a guess, made by putting other elements into a known structure and scaling its cell"}, "values": {"mean_charges_e": {"Sc": 1.45, "Ni": -2.79, "Al": -0.31}, "charges_of_unlike_sites_e": {"Al1": -1.65, "Al2": 0.59}, "mean_basin_volumes_Å3": {"Sc": 12.1, "Ni": 26.0, "Al": 19.2}}, "ground_state": {"method": "r²SCAN", "program": "our DFT code", "energy_above_hull_meV_per_atom": 0, "magnetic_order": "none"}, "run_times": {"this_property": ["Our DFT code, r²SCAN single point with Bader charges (9 atoms, 768 k-points): 22 s on 4 vCPUs (AMD EPYC)."]}}